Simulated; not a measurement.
{"formula": "Ra2MgB6O12", "space_group": "R-3", "property": "orbital make-up of the electronic states", "method": {"name": "r²SCAN, with Löwdin's projections of the states", "program": "our DFT code", "known_error": "In our tests on 61 crystals, our DFT code and VASP agreed within 0.05 eV on a centre and 1 point on a share nine times in ten, but another choice of orbitals often changes a share by 10 to 60% of itself, and typically moves a centre by 0.1 eV, or by 0.3 for an early metal's d and 0.7 for a metal's p."}, "notes": ["Our DFT code projects the states on free atoms' orbitals, made orthogonal by Löwdin's method, and our own script averages over energy, so counts and shares are approximate.", "A shell's centre is the mean energy of the middle 80% of its filled states, over all its element's atoms, and its marks are the means around their 10% and 90% points. Its count includes its share of the bonds, so a formally empty shell has one too.", "What a shell has below the lowest energy that is counted, as in the 2s bands of N, O and F, is left out, so its count can be short.", "Energies are from the valence-band top, and states are counted down to −12 eV. A shell may have gaps between its marks, so its centre is a mean and needn't be a level. Weight in a distant band can pull a mark far out, and the centre too.", "The shares of the highest filled and the lowest empty state are means over any states that are degenerate with them. Those within 0.3 eV can differ, since a flatter band nearby can outweigh that state.", "The empty d shell of Ra is projected on for the shares, and not for the counts.", "The d shell of Ra is wide enough to take in part of the neighbours' states, so its weight in the filled states can be too high.", "The values leave out spin–orbit coupling.", "The remaining notes are on the crystal's structure and ground state.", "Nearly all the compounds of Ra from which the hull is built are copies of like elements' compounds, so a missing competing phase is likelier than usual.", "The gap in r²SCAN is typically 20 to 30% too narrow, by our tests."], "caution": "Some of these results are doubtful; see the notes after them.", "structure": {"cell": {"a": 7.181, "c": 16.823}, "sites": [["Ra", "6c", 0, 0, 0.2135], ["Mg", "3a", 0, 0, 0], ["B", "18f", 0.0596, 0.2229, 0.5891], ["O", "18f", 0.015, 0.7741, 0.078], ["O", "18f", 0.0562, 0.2131, 0.4108]], "relaxed_in": "r²SCAN", "starting_structure": "a guess, made by putting other elements into another crystal's structure, with its cell estimated from like compounds, by learned potentials and a fit to DFT's volumes"}, "values": {"filled_shells": {"B 2p": {"electrons_per_atom": 1.1, "centre_eV": -4.86, "lower_mark_eV": -7.9, "upper_mark_eV": -1.8}, "O 2p": {"electrons_per_atom": 5.0, "centre_eV": -2.78, "lower_mark_eV": -7.2, "upper_mark_eV": -0.6}}, "shares_within_0.3_eV_of_the_valence_band_top_percent": {"O 2p": 94, "Ra 6d": 2, "B 2p": 1, "the rest": 3}, "shares_within_0.3_eV_of_the_conduction_band_bottom_percent": {"Ra 6d": 2, "O 2p": 2, "B 2p": 1, "the rest": 95}, "shares_of_the_highest_filled_state_percent": {"O 2p": 95, "Ra 6d": 1, "the rest": 3}, "shares_of_the_lowest_empty_state_percent": {"B 2p": 1, "the rest": 98}}, "ground_state": {"method": "r²SCAN", "program": "our DFT code", "energy_above_hull_meV_per_atom": 0, "magnetic_order": "none"}, "notes_on_the_results": {"notes": ["The rest of the states lies in shells that aren't named, such as most elements' outer s, or in no orbital, as between the atoms. At the conduction-band bottom it is so large that the named shells are a poor description. Most metals' empty p shells aren't projected on, so their neighbours' counts and shares take in part of that weight."]}, "run_times": {"this_property": ["Our DFT code, r²SCAN single point with density of states, 2 runs (21 atoms, 5×5×5 k-mesh, 10×10×10 k-mesh for the density of states): 38 s each on 16 vCPUs (Intel Xeon).", "Of these, the runs added for the analysis of the shells (methods run: r²SCAN) used 10 vCPU-minutes.", "Of these, the runs added for the analysis of the band edges (methods run: r²SCAN) used 10 vCPU-minutes.", "A calculation may also rest on runs that weren't added for it."]}}